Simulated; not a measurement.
{"material": "I4/m Ti₄O₅(100) on Fm-3m PbSe(100)", "family": "metals on semiconductors and insulators", "design": {"substrate": "PbSe", "film": "Ti4O5", "fit": 1}, "method": "One abrupt interface between two stoichiometric slabs in vacuum, at 0 K, with the film strained to the substrate. Indices are on the axes of each space group's standard setting. Each crystal was relaxed beforehand in r²SCAN+rVV10 in VASP. The learned potential PET-MAD ranked its faces and endings, and with D3 chose the arrangement, and but for magnetic metals and some other magnets set the film's thinning and inner displacements and each slab's far face, which DFT holds as they are. r²SCAN+rVV10 in our DFT code (PAW, 480 eV, dipole correction) relaxed up to 6 Å on each side of the interface, and the same atoms of each slab alone, for up to three pairs of endings. The values are those of the pair with the highest work of separation less the cost of its two cuts, which is the potential's less what the bare slabs gain in DFT. Band edges are those of the unstrained bulk crystals in HSE06, plus any spin–orbit shift, lined up by the atoms' potentials in each slab's middle, and followed to the interface along any field there. The spin–orbit shifts of PbSe are HSE06's own, on that build. They're how far the whole zone's edges move, against the mean potential, when the coupling is turned on.", "check_against_measurements": {"summary": "The barriers were compared with published measurements on 249 pairs, whatever face was measured and with a pair's two barriers related by its measured gap, and were 0.45 eV off for electrons and 0.53 for holes (root mean square), with the largest misses on wide gaps. Their differences between two substrates under one metal beat predicting none, though for electrons only narrowly without the gaps of over 5 eV, but those between two metals on one substrate didn't: they were 0.44 eV off against 0.38, though 70% of those measured at 0.2 eV or more had the right sign. The works were compared with those of 62 pairs, mostly from liquid drops on ceramics or glass and then raised by 28% (the median by which the solid metals' calculated surface energies exceed their liquids' measured surface tensions), and were 0.76 J/m² too high on average, most of all on nitrides, SiC and diamond, and their differences were worse than predicting none (1.04 against 0.54 J/m²). The dipole is unchecked. Where two metals' barriers were calculated to differ by 0.65 eV or more, the measured difference was typically a third of that, so a ranking of metals is the calculation's, and may not hold in real contacts. The 25 electron barriers that were calculated at 0.6 eV or less, with 1.5 eV or more for holes, were 0.5 eV too low on average. About a fifth of the library was added after this comparison: most of its magnets, ordered alloys and semimetals, every crystal of over 24 atoms, and those with Pr, Nd or a noble gas. Eleven electron barriers with those metals, seven of them Cr's, were then 0.77 eV off, or 0.43 without Cr on BN, which was 2.2 eV too low. Three more were stopped unfinished.", "properties": {"electron barrier": {"bar": "missed, with an error in a change of substrate of 0.63 eV, against a bar of 0.40 and 1.31 for predicting no change", "least_change_taken_as_resolved": "0.65 eV"}, "hole barrier": {"bar": "missed, with an error in a change of substrate of 0.80 eV, against a bar of 0.40 and 1.71 for predicting no change", "least_change_taken_as_resolved": "0.8 eV"}}, "failed": {"a barrier's change between two metals on one substrate": "an error of 0.44 eV, against a bar of 0.40 and 0.38 for predicting no change", "work of separation": "an error in a change of 1.04 J/m², against a bar of 0.45 and 0.54 for predicting no change"}}, "known_limit": "Against measurements of liquid metals on crystals with a gap, this method's works of separation did worse than predicting no change. They are those of ideal, clean faces, and can be many times the measured ones, above all on diamond, SiC and nitrides. Our DFT code often warns that a k-mesh, which is shifted off Γ, lacks the crystal's symmetry. For 107 bulk crystals with that warning, the HSE06 gaps were within 0.1 eV of VASP's. Its effect on the slabs is untested.", "warnings": ["Nothing tests how far the two crystals would react in time, or whether this interface could be grown. Other faces, endings or oxygen contents can give very different values."], "caution": "Some of these results are doubtful; see the notes after them.", "substrate": {"formula": "PbSe", "space_group": "Fm-3m", "lattice_lengths_A": [6.145, 6.145, 6.145], "face": "(100)", "cells_in_the_ending": 1, "outer_planes_before_relaxing": "PbSe, PbSe at 3.1 Å", "on_the_relaxed_bare_face": "each element's outermost atom lies at a depth of 0.0 Å for Se and 0.0 Å for Pb", "hse06_gap_eV": 0.15, "r2scan_rvv10_gap_without_spin_orbit_coupling_eV": 0.57, "spin_orbit_coupling_included": true, "bare_ionisation_energy_eV": 4.46, "bare_electron_affinity_eV": 4.3}, "film": {"formula": "Ti4O5", "space_group": "I4/m", "lattice_lengths_A": [6.59, 6.59, 4.143], "face": "(100)", "cells_in_the_ending": 1, "outer_planes_before_relaxing": "TiO, TiO at 0.7 Å, TiO at 1.4 Å, TiO at 2.0 Å", "on_the_relaxed_bare_face": "each element's outermost atom lies at a depth of 0.0 Å for O and 0.4 Å for Ti", "note": "The lattice lengths are the unstrained crystal's, and the bare levels the strained film's.", "bare_work_function_eV": 2.84}, "fit": "2 cells of Ti₄O₅(100) on 3 of PbSe(100), with [001] along [011], in 56.6 Å² and 120 atoms; the film is strained by +4.9% and −1.1% in the plane and −0.7% along its normal", "values": {"electron_barrier_eV": null, "hole_barrier_eV": null, "work_of_separation_J_per_m2": 1.33, "shortest_distance_across_A": 2.49, "interface_dipole_eV": null}, "standard_errors": {"electron_barrier_eV": null, "hole_barrier_eV": null, "interface_dipole_eV": null}, "definitions": {"electron_barrier_eV": "The substrate's conduction edge less the Fermi level.", "hole_barrier_eV": "The Fermi level less the substrate's valence edge.", "work_of_separation_J_per_m2": "The energy to part the interface into two relaxed slabs, with the film still strained.", "shortest_distance_across_A": "The shortest distance between an atom of the substrate and one of the film.", "interface_dipole_eV": "How far joining raises the film's levels against the substrate's, from where a common vacuum level puts them.", "standard_errors": "Rough allowances for tied endings, a field in a slab, charge in r²SCAN's bands or a semimetal's gap on the k-mesh. They aren't statistical, and leave out the method's own error."}, "search": ["the learned potential PET-MAD, with D3's dispersion, relaxed 30 placings of 3 pairs of endings, and has a work of separation of 1.47 J/m² for this one", "PbSe ends, before relaxing and in one cell of its face, in PbSe, PbSe at 3.1 Å", "Ti₄O₅ ends, before relaxing and in one cell of its face, in TiO, TiO at 0.7 Å, TiO at 1.4 Å, TiO at 2.0 Å"], "other_endings": null, "bonding": "shortest distance across 2.49 Å (Ti–Se, the film's atom first); contacts within 1.17 times their covalent radii and 0.7 Å of both atoms' shortest: Ti–Se 7.1 per nm² at 2.49–2.76 Å, Ti–Pb 5.3 per nm² at 3.03–3.52 Å", "structure": {"cell_A": [[4.345, 0.0, 0.0], [0.0, 13.036, 0.0], [0.0, 0.0, 50.4]], "symbols": "Pb Se Pb Se Pb Se Pb Se Pb Se Pb Se Pb Se Pb Se Pb Se Pb Se Pb Se Pb Se Pb Se Pb Se Pb Se Pb Se Pb Se Pb Se Pb Se Pb Se Pb Se Pb Se Pb Se Pb Se O O Ti O Ti Ti O Ti O O O Ti O Ti Ti O Ti O O O Ti O Ti Ti O Ti O O O Ti O Ti Ti O Ti O O O Ti O Ti Ti O Ti O O O Ti O Ti Ti O Ti O O O Ti O Ti Ti O Ti O O O Ti O Ti Ti O Ti O", "substrate_atoms": 48, "positions_from_the_learned_potential_A": [[2.17, 2.17, 7.17], [4.34, 13.03, 7.15], [4.34, 13.04, 10.05], [2.17, 2.17, 10.06], [2.17, 2.17, 13.26], [0.0, 0.0, 13.26], [0.0, 0.0, 16.33], [2.17, 2.17, 16.33], [2.17, 2.17, 19.4], [0.0, 0.0, 19.4], [0.0, 0.0, 22.47], [2.17, 2.17, 22.47], [2.35, 2.06, 25.44], [4.34, 13.01, 25.48], [0.21, 12.5, 29.39], [3.16, 2.08, 28.77], [2.17, 6.52, 7.17], [4.34, 4.34, 7.15], [4.34, 4.34, 10.05], [2.17, 6.51, 10.06], [2.17, 6.52, 13.26], [0.0, 4.35, 13.26], [0.0, 4.35, 16.33], [2.17, 6.52, 16.33], [2.17, 6.52, 19.4], [0.0, 4.35, 19.4], [0.0, 4.35, 22.47], [2.17, 6.52, 22.47], [2.1, 6.68, 25.62], [4.23, 4.4, 25.49], [0.91, 3.98, 28.22], [3.33, 5.77, 29.75], [2.17, 10.86, 7.17], [4.34, 8.68, 7.15], [4.34, 8.69, 10.05], [2.17, 10.86, 10.06], [2.17, 10.86, 13.26], [0.0, 8.69, 13.26], [0.0, 8.69, 16.33], [2.17, 10.86, 16.33], [2.17, 10.86, 19.4], [0.0, 8.69, 19.4], [0.0, 8.69, 22.47], [2.17, 10.86, 22.47], [2.25, 10.86, 25.52], [4.29, 8.71, 25.36], [1.28, 7.78, 28.8], [3.35, 9.97, 28.56], [3.71, 12.35, 43.25], [1.59, 7.79, 42.83], [3.88, 7.59, 42.66], [3.74, 9.57, 42.26], [1.45, 9.56, 41.96], [3.79, 11.48, 41.67], [1.54, 11.53, 41.44], [1.34, 7.01, 40.92], [3.56, 6.9, 40.81], [1.48, 8.92, 40.18], [3.71, 10.91, 39.63], [1.59, 10.84, 39.4], [1.36, 6.33, 38.92], [3.48, 6.28, 38.78], [1.51, 8.31, 38.28], [3.62, 8.26, 38.12], [3.38, 10.3, 37.68], [1.27, 10.23, 37.46], [3.56, 12.19, 36.9], [1.5, 7.63, 36.34], [3.7, 7.54, 36.14], [3.45, 9.57, 35.68], [1.23, 9.57, 35.52], [3.67, 11.5, 34.95], [1.48, 11.53, 34.99], [1.14, 7.01, 34.39], [3.36, 6.95, 34.2], [1.22, 8.93, 33.63], [3.32, 10.92, 32.95], [1.09, 10.91, 33.05], [1.21, 6.32, 32.35], [3.36, 6.4, 32.21], [1.24, 8.28, 31.76], [3.38, 8.32, 31.68], [3.25, 10.15, 31.04], [1.2, 10.2, 31.15], [3.71, 5.83, 43.25], [1.59, 1.28, 42.83], [3.88, 1.07, 42.66], [3.74, 3.05, 42.26], [1.45, 3.04, 41.96], [3.79, 4.96, 41.67], [1.54, 5.01, 41.44], [1.34, 0.49, 40.92], [3.56, 0.38, 40.81], [1.48, 2.4, 40.18], [3.71, 4.4, 39.63], [1.59, 4.32, 39.4], [1.36, 12.84, 38.92], [3.48, 12.8, 38.78], [1.51, 1.79, 38.28], [3.62, 1.74, 38.12], [3.38, 3.78, 37.68], [1.27, 3.71, 37.46], [3.56, 5.67, 36.9], [1.5, 1.11, 36.34], [3.72, 1.04, 36.16], [3.45, 3.07, 35.67], [1.23, 3.04, 35.53], [3.62, 5.04, 34.99], [1.4, 5.01, 34.88], [1.16, 0.45, 34.41], [3.37, 0.42, 34.29], [1.27, 2.42, 33.66], [3.52, 4.42, 32.97], [1.39, 4.34, 32.86], [1.35, 12.83, 32.39], [3.57, 12.9, 32.36], [1.3, 1.77, 31.87], [3.42, 1.72, 31.8], [3.24, 3.55, 31.08], [1.11, 3.55, 31.0]], "relaxed_positions_A": [[2.17, 2.17, 7.17], [4.34, 13.03, 7.15], [4.34, 13.04, 10.05], [2.17, 2.17, 10.06], [2.17, 2.17, 13.26], [0.0, 0.0, 13.26], [0.0, 0.0, 16.33], [2.17, 2.17, 16.33], [2.17, 2.17, 19.4], [0.0, 0.0, 19.4], [0.0, 0.0, 22.47], [2.17, 2.17, 22.47], [2.31, 2.05, 25.43], [4.34, 13.0, 25.49], [0.44, 12.59, 29.25], [3.16, 2.07, 28.77], [2.17, 6.52, 7.17], [4.34, 4.34, 7.15], [4.34, 4.34, 10.05], [2.17, 6.51, 10.06], [2.17, 6.52, 13.26], [0.0, 4.35, 13.26], [0.0, 4.35, 16.33], [2.17, 6.52, 16.33], [2.17, 6.52, 19.4], [0.0, 4.35, 19.4], [0.0, 4.35, 22.47], [2.17, 6.52, 22.47], [2.13, 6.65, 25.53], [4.26, 4.37, 25.48], [0.89, 4.02, 28.24], [3.36, 5.84, 29.75], [2.17, 10.86, 7.17], [4.34, 8.68, 7.15], [4.34, 8.69, 10.05], [2.17, 10.86, 10.06], [2.17, 10.86, 13.26], [0.0, 8.69, 13.26], [0.0, 8.69, 16.33], [2.17, 10.86, 16.33], [2.17, 10.86, 19.4], [0.0, 8.69, 19.4], [0.0, 8.69, 22.47], [2.17, 10.86, 22.47], [2.24, 10.85, 25.47], [4.29, 8.69, 25.37], [1.32, 7.9, 28.77], [3.47, 10.11, 28.56], [3.7, 12.43, 43.23], [1.57, 7.88, 42.81], [3.87, 7.67, 42.64], [3.72, 9.65, 42.24], [1.43, 9.64, 41.93], [3.77, 11.56, 41.65], [1.52, 11.61, 41.42], [1.33, 7.09, 40.9], [3.54, 6.98, 40.79], [1.47, 9.0, 40.16], [3.7, 11.0, 39.61], [1.57, 10.92, 39.38], [1.34, 6.41, 38.9], [3.47, 6.37, 38.76], [1.5, 8.39, 38.26], [3.61, 8.34, 38.1], [3.37, 10.38, 37.65], [1.25, 10.31, 37.44], [3.54, 12.27, 36.88], [1.49, 7.71, 36.32], [3.71, 7.58, 36.15], [3.55, 9.58, 35.67], [1.42, 9.7, 35.51], [3.43, 11.52, 35.02], [1.28, 11.69, 34.96], [1.2, 7.09, 34.38], [3.43, 6.98, 34.21], [1.34, 8.95, 33.67], [3.56, 11.02, 32.96], [1.43, 10.83, 33.05], [1.28, 6.35, 32.38], [3.42, 6.5, 32.24], [1.49, 8.35, 31.76], [3.57, 8.4, 31.73], [3.4, 10.21, 31.04], [1.38, 10.28, 31.13], [3.7, 5.92, 43.23], [1.57, 1.36, 42.81], [3.87, 1.16, 42.64], [3.72, 3.13, 42.24], [1.43, 3.12, 41.93], [3.77, 5.04, 41.65], [1.52, 5.09, 41.42], [1.33, 0.57, 40.9], [3.54, 0.46, 40.79], [1.47, 2.48, 40.16], [3.7, 4.48, 39.61], [1.57, 4.4, 39.38], [1.34, 12.93, 38.9], [3.47, 12.88, 38.76], [1.5, 1.87, 38.26], [3.61, 1.82, 38.1], [3.37, 3.86, 37.65], [1.25, 3.79, 37.44], [3.54, 5.75, 36.88], [1.49, 1.19, 36.32], [3.7, 1.08, 36.19], [3.47, 3.08, 35.66], [1.26, 3.17, 35.53], [3.62, 5.04, 34.99], [1.4, 5.11, 34.84], [1.23, 0.61, 34.33], [3.45, 0.42, 34.29], [1.3, 2.52, 33.66], [3.56, 4.51, 32.95], [1.46, 4.35, 32.82], [1.49, 12.81, 32.45], [3.74, 13.02, 32.31], [1.29, 1.78, 31.85], [3.43, 1.79, 31.79], [3.22, 3.58, 31.08], [1.11, 3.6, 30.99]], "largest_force_eV_per_A": 0.074}, "notes_on_the_results": {"warnings": ["Spin–orbit coupling may close or invert PbSe's gap, so its edges may be out by a few tenths of an eV.", "The joined cell has rearranged, moving an atom of Se in PbSe by 1.8 Å, and another search could end elsewhere.", "The comparison with measurements had no search of the whole zone, and took every spin–orbit shift from r²SCAN, so it doesn't test how the edges of PbSe are found here."], "why_null": "Values of electron_barrier_eV, hole_barrier_eV, interface_dipole_eV and other_endings that aren't known to be sound are left out."}, "run_times": ["structure search with the learned potential PET-MAD and D3 (120 atoms): 338 s on 16 vCPUs (AMD EPYC).", "r²SCAN+rVV10 potentials and edges of a bulk crystal in our DFT code (2 atoms): 4 s on 16 vCPUs (AMD EPYC).", "HSE06 band edges of a bulk crystal in our DFT code (2 atoms): 6 s on 16 vCPUs (AMD EPYC).", "r²SCAN+rVV10 relaxation of a slab in our DFT code, 7 runs (48 to 120 atoms): 50 to 1,590 s each on 16 vCPUs (AMD EPYC, Intel Xeon).", "r²SCAN+rVV10 single point of a slab in our DFT code, 3 runs (120 atoms): 203 to 421 s each on 60 vCPUs (Intel Xeon).", "r²SCAN+rVV10 single point of a slab in our DFT code, 4 runs (48 to 72 atoms): 83 to 163 s each on 16 vCPUs (AMD EPYC, Intel Xeon).", "HSE06 band edges of PbSe, at listed points and over the zone, in our DFT code (2 atoms): 9 s on 16 vCPUs (Intel Xeon).", "HSE06 band edges of PbSe over the zone, without and with spin–orbit coupling, each started from r²SCAN, in our DFT code (2 atoms): 41 s on 16 vCPUs (Intel Xeon)."]}